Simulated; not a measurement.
{"formula": "Mg2PtIn8", "space_group": "P4/mmm", "property": "Bader charges", "method": {"name": "r²SCAN, with Bader's analysis of the density", "program": "our DFT code", "known_error": "In our tests on over 100 crystals, our DFT code's and VASP's mean charges of an element differed by 0.01 e in the median, and by about 0.3 e at most, in perchlorates, where our DFT code's match a calculation with all the electrons."}, "notes": ["Sites are numbered by element in the order of the structure's list, and are given only where an element's atoms differ by 0.05 e or more.", "A Bader charge is not an oxidation state: in a salt it's usually smaller, and in an alloy it also counts how the atoms share the space.", "Our own script averages the atoms' charges, and gives any maximum of the density on a bond between two like atoms of a non-metal or metalloid to those atoms.", "Electrons between the atoms, as in an electride, count as an atom's unless the density has a maximum there.", "The values leave out spin–orbit coupling."], "values": {"mean_charges_e": {"Mg": 1.43, "Pt": -1.27, "In": -0.2}, "charges_of_unlike_sites_e": {"In1": -0.46, "In2": -0.57, "In3": 0.12}, "mean_basin_volumes_Å3": {"Mg": 8.5, "Pt": 25.2, "In": 27.1}}, "structure": {"cell": {"a": 4.584, "c": 12.316}, "sites": [["Mg", "2g", 0, 0, 0.3175], ["Pt", "1a", 0, 0, 0], ["In", "2e", 0, 0.5, 0.5], ["In", "2h", 0.5, 0.5, 0.3068], ["In", "4i", 0, 0.5, 0.1292]], "relaxed_in": "r²SCAN", "starting_structure": "a guess, made by putting other elements into a known structure and scaling its cell"}, "ground_state": {"method": "r²SCAN", "program": "our DFT code", "energy_above_hull_meV_per_atom": 70, "magnetic_order": "none"}, "run_times": {"this_property": ["Our DFT code, r²SCAN single point with Bader charges (11 atoms, 324 k-points): 26 s on 4 vCPUs (AMD EPYC)."]}}